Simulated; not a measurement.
{"material": "P6₃/mmc Ti(0001) on R-3 MgPSe₃(0001)", "family": "metals on semiconductors and insulators", "design": {"substrate": "MgPSe3", "film": "Ti", "fit": 1}, "method": "One abrupt interface between two stoichiometric slabs in vacuum, at 0 K, with the film strained to the substrate. Indices are on the axes of each space group's standard setting. Each crystal was relaxed beforehand in r²SCAN+rVV10 in VASP. The learned potential PET-MAD ranked its faces and endings, and with D3 chose the arrangement, and but for magnetic metals and some other magnets set the film's thinning and inner displacements and each slab's far face, which DFT holds as they are. r²SCAN+rVV10 in our DFT code (PAW, 480 eV, dipole correction) relaxed up to 6 Å on each side of the interface, and the same atoms of each slab alone, for up to three pairs of endings. The values are those of the pair with the highest work of separation less the cost of its two cuts, which is the potential's less what the bare slabs gain in DFT. Band edges are those of the unstrained bulk crystals in HSE06, plus any spin–orbit shift from r²SCAN in VASP, lined up by the atoms' potentials in each slab's middle, and followed to the interface along any field there.", "check_against_measurements": {"summary": "The barriers were compared with published measurements on 249 pairs, whatever face was measured and with a pair's two barriers related by its measured gap, and were 0.45 eV off for electrons and 0.53 for holes (root mean square), with the largest misses on wide gaps. Their differences between two substrates under one metal beat predicting none, though for electrons only narrowly without the gaps of over 5 eV, but those between two metals on one substrate didn't: they were 0.44 eV off against 0.38, though 70% of those measured at 0.2 eV or more had the right sign. The works were compared with those of 62 pairs, mostly from liquid drops on ceramics or glass and then raised by 28% (the median by which the solid metals' calculated surface energies exceed their liquids' measured surface tensions), and were 0.76 J/m² too high on average, most of all on nitrides, SiC and diamond, and their differences were worse than predicting none (1.04 against 0.54 J/m²). The dipole is unchecked. Where two metals' barriers were calculated to differ by 0.65 eV or more, the measured difference was typically a third of that, so a ranking of metals is the calculation's, and may not hold in real contacts. The 25 electron barriers that were calculated at 0.6 eV or less, with 1.5 eV or more for holes, were 0.5 eV too low on average. About a fifth of the library was added after this comparison: most of its magnets, ordered alloys and semimetals, every crystal of over 24 atoms, and those with Pr, Nd or a noble gas. Eleven electron barriers with those metals, seven of them Cr's, were then 0.77 eV off, or 0.43 without Cr on BN, which was 2.2 eV too low. Three more were stopped unfinished.", "properties": {"electron barrier": {"bar": "missed, with an error in a change of substrate of 0.63 eV, against a bar of 0.40 and 1.31 for predicting no change", "least_change_taken_as_resolved": "0.65 eV"}, "hole barrier": {"bar": "missed, with an error in a change of substrate of 0.80 eV, against a bar of 0.40 and 1.71 for predicting no change", "least_change_taken_as_resolved": "0.8 eV"}}, "failed": {"a barrier's change between two metals on one substrate": "an error of 0.44 eV, against a bar of 0.40 and 0.38 for predicting no change", "work of separation": "an error in a change of 1.04 J/m², against a bar of 0.45 and 0.54 for predicting no change"}}, "known_limit": "Against measurements of liquid metals on crystals with a gap, this method's works of separation did worse than predicting no change. They are those of ideal, clean faces, and can be many times the measured ones, above all on diamond, SiC and nitrides. Our DFT code often warns that a k-mesh, which is shifted off Γ, lacks the crystal's symmetry. For 107 bulk crystals with that warning, the HSE06 gaps were within 0.1 eV of VASP's. Its effect on the slabs is untested.", "warnings": ["Nothing tests how far the two crystals would react in time, or whether this interface could be grown. Other faces, endings or oxygen contents can give very different values."], "caution": "Some of these results are doubtful; see the notes after them.", "substrate": {"formula": "MgPSe3", "space_group": "R-3", "lattice_lengths_A": [6.392, 6.392, 20.19], "face": "(0001)", "cells_in_the_ending": 1, "outer_planes_before_relaxing": "Se₃, P at 0.6 Å, Mg₂ at 1.7 Å, P at 2.8 Å", "on_the_relaxed_bare_face": "each element's outermost atom lies at a depth of 0.0 Å for Se, 0.6 Å for P and 1.7 Å for Mg", "hse06_gap_eV": 3.0, "r2scan_rvv10_gap_without_spin_orbit_coupling_eV": 2.45, "spin_orbit_coupling_included": true, "bare_ionisation_energy_eV": 6.59, "bare_electron_affinity_eV": 3.59}, "film": {"formula": "Ti", "space_group": "P6_3/mmc", "lattice_lengths_A": [2.93, 2.93, 4.638], "face": "(0001)", "cells_in_the_ending": 1, "outer_planes_before_relaxing": "Ti, Ti at 2.3 Å", "note": "The lattice lengths are the unstrained crystal's, and the bare levels the strained film's.", "bare_work_function_eV": 4.68}, "fit": "19 cells of Ti(0001) on 4 of MgPSe₃(0001), with [8-1-70] along [1-210], in 141.5 Å² and 215 atoms; the film is strained by +0.1% and +0.1% in the plane and +0.0% along its normal", "values": {"electron_barrier_eV": 2.05, "hole_barrier_eV": 0.96, "work_of_separation_J_per_m2": 3.25, "shortest_distance_across_A": 2.4, "interface_dipole_eV": -0.96}, "standard_errors": {}, "definitions": {"electron_barrier_eV": "The substrate's conduction edge less the Fermi level.", "hole_barrier_eV": "The Fermi level less the substrate's valence edge.", "work_of_separation_J_per_m2": "The energy to part the interface into two relaxed slabs, with the film still strained.", "shortest_distance_across_A": "The shortest distance between an atom of the substrate and one of the film.", "interface_dipole_eV": "How far joining raises the film's levels against the substrate's, from where a common vacuum level puts them."}, "search": ["the learned potential PET-MAD, with D3's dispersion, relaxed 32 placings, and has a work of separation of 3.43 J/m² for this one", "MgPSe₃ ends, before relaxing and in one cell of its face, in Se₃, P at 0.6 Å, Mg₂ at 1.7 Å, P at 2.8 Å", "Ti ends, before relaxing and in one cell of its face, in Ti, Ti at 2.3 Å"], "other_endings": [], "bonding": "shortest distance across 2.40 Å (Ti–P, the film's atom first); contacts within 1.17 times their covalent radii and 0.7 Å of both atoms' shortest: Ti–P 9.9 per nm² at 2.40–2.86 Å, Ti–Se 25.4 per nm² at 2.44–2.98 Å", "structure": {"cell_A": [[12.784, 0.0, 0.0], [-6.392, 11.071, 0.0], [0.0, 0.0, 43.2]], "symbols": "Se Se Se P Mg Mg P Se Se Se Se Se Se P Mg Mg P Se Se Se Se Se Se P Mg Mg P Se Se Se Se Se Se P Mg Mg P Se Se Se Se Se Se P Mg Mg P Se Se Se Se Se Se P Mg Mg P Se Se Se Se Se Se P Mg Mg P Se Se Se Se Se Se P Mg Mg P Se Se Se Se Se Se P Mg Mg P Se Se Se Se Se Se P Mg Mg P Se Se Se Se Se Se P Mg Mg P Se Se Se Se Se Se P Mg Mg P Se Se Se Ti Ti Ti Ti Ti Ti Ti Ti Ti Ti Ti Ti Ti Ti Ti Ti Ti Ti Ti Ti Ti Ti Ti Ti Ti Ti Ti Ti Ti Ti Ti Ti Ti Ti Ti Ti Ti Ti Ti Ti Ti Ti Ti Ti Ti Ti Ti Ti Ti Ti Ti Ti Ti Ti Ti Ti Ti Ti Ti Ti Ti Ti Ti Ti Ti Ti Ti Ti Ti Ti Ti Ti Ti Ti Ti Ti Ti Ti Ti Ti Ti Ti Ti Ti Ti Ti Ti Ti Ti Ti Ti Ti Ti Ti Ti", "substrate_atoms": 120, "positions_from_the_learned_potential_A": [[4.24, 3.67, 7.56], [4.25, 0.02, 7.56], [1.08, 1.84, 7.56], [3.19, 1.84, 8.16], [-0.0, 3.69, 9.26], [12.78, 0.0, 9.28], [3.2, 1.85, 10.37], [2.15, 0.02, 10.98], [2.13, 3.67, 10.98], [5.3, 1.86, 10.98], [1.04, 1.84, 14.27], [-2.12, 3.72, 14.27], [1.09, 5.51, 14.27], [0.0, 0.0, 14.87], [3.2, 1.85, 15.95], [0.0, 3.69, 16.0], [3.2, 5.54, 17.09], [2.16, 3.7, 17.69], [5.32, 1.82, 17.69], [2.11, 0.02, 17.69], [1.02, 5.57, 21.09], [0.86, 2.05, 21.26], [-2.02, 4.09, 20.98], [-0.09, 3.91, 22.16], [3.13, 5.74, 22.57], [3.11, 2.12, 22.5], [-0.96, 3.04, 25.03], [10.16, 1.18, 23.67], [-0.91, 6.14, 24.57], [1.99, 4.3, 24.53], [1.05, 9.21, 7.56], [1.05, 5.55, 7.56], [-2.11, 7.37, 7.56], [-0.0, 7.38, 8.16], [-3.2, 9.23, 9.26], [9.58, 5.54, 9.28], [-0.0, 7.38, 10.37], [-1.05, 5.55, 10.98], [-1.06, 9.2, 10.98], [2.11, 7.39, 10.98], [-2.16, 7.37, 14.27], [-5.32, 9.26, 14.27], [-2.11, 11.05, 14.27], [-3.2, 5.54, 14.87], [-0.0, 7.38, 15.95], [-3.2, 9.23, 16.0], [-0.0, 11.07, 17.09], [-1.04, 9.23, 17.69], [2.12, 7.35, 17.69], [-1.09, 5.56, 17.69], [4.11, 0.07, 21.26], [-2.25, 7.65, 21.27], [-5.27, 9.34, 21.31], [-3.25, 9.38, 22.33], [6.47, 0.0, 22.27], [0.06, 7.54, 22.48], [-4.3, 9.99, 25.03], [8.25, 7.23, 24.83], [0.48, 1.22, 24.9], [-0.56, 9.39, 24.5], [10.64, 3.67, 7.56], [10.64, 0.02, 7.56], [7.48, 1.84, 7.56], [9.59, 1.84, 8.16], [6.39, 3.69, 9.26], [6.39, 0.0, 9.28], [9.59, 1.85, 10.37], [8.54, 0.02, 10.98], [8.52, 3.67, 10.98], [11.7, 1.86, 10.98], [7.43, 1.84, 14.27], [4.27, 3.72, 14.27], [7.48, 5.51, 14.27], [6.39, 0.0, 14.87], [9.59, 1.85, 15.95], [6.39, 3.69, 16.0], [9.59, 5.54, 17.09], [8.55, 3.7, 17.69], [11.71, 1.82, 17.69], [8.5, 0.02, 17.69], [7.39, 5.57, 21.21], [7.12, 2.04, 20.78], [4.32, 3.91, 21.17], [6.38, 3.76, 22.12], [-3.23, 5.68, 22.63], [9.55, 1.92, 21.24], [5.11, 3.12, 24.89], [3.56, 0.79, 24.9], [5.07, 5.85, 24.63], [8.81, 4.1, 24.71], [7.44, 9.21, 7.56], [7.45, 5.55, 7.56], [4.28, 7.37, 7.56], [6.39, 7.38, 8.16], [3.19, 9.23, 9.26], [3.19, 5.54, 9.28], [6.39, 7.38, 10.37], [5.34, 5.55, 10.98], [5.33, 9.2, 10.98], [8.5, 7.39, 10.98], [4.23, 7.37, 14.27], [1.07, 9.26, 14.27], [4.28, 11.05, 14.27], [3.2, 5.54, 14.87], [6.39, 7.38, 15.95], [3.2, 9.23, 16.0], [6.39, 11.07, 17.09], [5.36, 9.23, 17.69], [8.51, 7.35, 17.69], [5.3, 5.56, 17.69], [4.27, 10.85, 20.48], [4.22, 7.49, 21.04], [1.15, 9.24, 20.85], [3.19, 9.35, 21.8], [12.4, 0.06, 22.43], [6.3, 7.46, 22.6], [2.46, 10.56, 24.4], [2.23, 7.6, 24.44], [6.67, 1.44, 24.54], [5.25, 9.17, 24.46], [3.3, 9.14, 35.64], [1.62, 9.33, 33.47], [3.3, 9.13, 31.12], [1.64, 9.23, 28.56], [3.34, 9.12, 26.17], [-4.44, 8.55, 35.64], [6.66, 8.75, 33.47], [-4.44, 8.55, 31.12], [6.52, 8.76, 28.8], [-4.33, 8.62, 26.95], [5.65, 7.39, 35.64], [3.97, 7.58, 33.47], [5.66, 7.38, 31.12], [3.99, 7.54, 28.52], [5.87, 7.46, 26.29], [2.96, 6.22, 35.64], [1.28, 6.42, 33.47], [2.97, 6.22, 31.12], [1.3, 6.41, 28.57], [3.05, 6.06, 26.23], [0.6, 7.97, 35.64], [-1.07, 8.16, 33.47], [0.61, 7.97, 31.12], [-1.09, 8.14, 28.62], [0.46, 7.81, 26.21], [-2.09, 6.81, 35.64], [-3.76, 7.0, 33.47], [-2.08, 6.8, 31.12], [-3.69, 6.87, 28.91], [-2.29, 6.74, 26.5], [8.01, 5.64, 35.64], [6.33, 5.83, 33.47], [8.01, 5.64, 31.12], [6.35, 6.01, 28.82], [8.02, 5.57, 26.62], [5.31, 4.47, 35.64], [3.64, 4.67, 33.47], [5.32, 4.47, 31.12], [3.59, 4.72, 28.76], [5.46, 4.5, 26.77], [2.62, 3.31, 35.64], [0.95, 3.5, 33.47], [2.63, 3.3, 31.12], [1.09, 3.51, 28.8], [2.92, 3.12, 26.45], [-0.07, 2.14, 35.64], [11.04, 2.34, 33.47], [-0.06, 2.14, 31.12], [10.81, 2.3, 28.98], [-0.23, 2.06, 27.12], [0.27, 5.06, 35.64], [-1.41, 5.25, 33.47], [0.27, 5.05, 31.12], [-1.3, 5.17, 28.75], [0.28, 4.82, 26.35], [10.36, 3.89, 35.64], [8.68, 4.09, 33.47], [10.37, 3.89, 31.12], [8.59, 4.06, 28.83], [10.31, 3.82, 26.69], [7.67, 2.73, 35.64], [5.99, 2.92, 33.47], [7.68, 2.72, 31.12], [6.06, 2.92, 28.91], [7.6, 2.77, 26.39], [4.98, 1.56, 35.64], [3.3, 1.76, 33.47], [4.98, 1.56, 31.12], [3.36, 1.85, 28.93], [5.13, 1.45, 26.8], [2.29, 0.4, 35.64], [0.61, 0.59, 33.47], [2.29, 0.39, 31.12], [0.54, 0.4, 29.01], [2.18, 0.55, 26.98], [5.99, 10.3, 35.64], [4.31, 10.5, 33.47], [5.99, 10.3, 31.12], [4.29, 10.55, 28.55], [6.19, 10.35, 26.42], [10.02, 0.98, 35.64], [8.35, 1.17, 33.47], [10.03, 0.97, 31.12], [8.26, 1.1, 28.59], [10.04, 1.05, 26.19], [0.94, 10.88, 35.64], [5.66, 0.01, 33.47], [0.95, 10.88, 31.12], [-0.64, 10.94, 28.79], [0.88, 10.77, 26.29], [-1.75, 9.72, 35.64], [-3.43, 9.91, 33.47], [-1.74, 9.71, 31.12], [-3.26, 9.96, 28.97], [-1.99, 9.8, 26.42]], "relaxed_positions_A": [[4.24, 3.67, 7.56], [4.25, 0.02, 7.56], [1.08, 1.84, 7.56], [3.19, 1.84, 8.16], [-0.0, 3.69, 9.26], [12.78, 0.0, 9.28], [3.2, 1.85, 10.37], [2.15, 0.02, 10.98], [2.13, 3.67, 10.98], [5.3, 1.86, 10.98], [1.04, 1.84, 14.27], [-2.12, 3.72, 14.27], [1.09, 5.51, 14.27], [0.0, 0.0, 14.87], [3.2, 1.85, 15.95], [0.0, 3.69, 16.0], [3.2, 5.54, 17.09], [2.16, 3.7, 17.69], [5.32, 1.82, 17.69], [2.11, 0.02, 17.69], [1.06, 5.56, 21.11], [0.92, 2.02, 21.25], [-1.97, 4.05, 20.96], [-0.04, 3.87, 22.15], [3.15, 5.73, 22.63], [3.22, 2.07, 22.41], [-1.08, 3.04, 25.07], [10.13, 1.22, 23.73], [-0.91, 6.15, 24.58], [1.95, 4.31, 24.64], [1.05, 9.21, 7.56], [1.05, 5.55, 7.56], [-2.11, 7.37, 7.56], [-0.0, 7.38, 8.16], [-3.2, 9.23, 9.26], [9.58, 5.54, 9.28], [-0.0, 7.38, 10.37], [-1.05, 5.55, 10.98], [-1.06, 9.2, 10.98], [2.11, 7.39, 10.98], [-2.16, 7.37, 14.27], [-5.32, 9.26, 14.27], [-2.11, 11.05, 14.27], [-3.2, 5.54, 14.87], [0.0, 7.38, 15.95], [-3.2, 9.23, 16.0], [0.0, 11.07, 17.09], [-1.04, 9.23, 17.69], [2.12, 7.35, 17.69], [-1.09, 5.56, 17.69], [4.18, 0.0, 21.23], [-2.2, 7.6, 21.19], [-5.22, 9.32, 21.3], [-3.18, 9.31, 22.3], [6.5, 0.01, 22.34], [0.07, 7.53, 22.46], [-4.32, 9.97, 24.99], [8.27, 7.21, 24.87], [0.37, 1.09, 24.96], [-0.58, 9.44, 24.57], [10.64, 3.67, 7.56], [10.64, 0.02, 7.56], [7.48, 1.84, 7.56], [9.59, 1.84, 8.16], [6.39, 3.69, 9.26], [6.39, 0.0, 9.28], [9.59, 1.85, 10.37], [8.54, 0.02, 10.98], [8.52, 3.67, 10.98], [11.7, 1.86, 10.98], [7.43, 1.84, 14.27], [4.27, 3.72, 14.27], [7.48, 5.51, 14.27], [6.39, 0.0, 14.87], [9.59, 1.85, 15.95], [6.39, 3.69, 16.0], [9.59, 5.54, 17.09], [8.55, 3.7, 17.69], [11.71, 1.82, 17.69], [8.5, 0.02, 17.69], [7.44, 5.58, 21.2], [7.13, 2.04, 20.82], [4.36, 3.95, 21.15], [6.41, 3.79, 22.11], [-3.16, 5.65, 22.61], [9.58, 1.91, 21.2], [5.0, 3.06, 24.84], [3.5, 0.88, 24.88], [5.07, 5.84, 24.68], [8.76, 4.13, 24.83], [7.44, 9.21, 7.56], [7.45, 5.55, 7.56], [4.28, 7.37, 7.56], [6.39, 7.38, 8.16], [3.19, 9.23, 9.26], [3.19, 5.54, 9.28], [6.39, 7.38, 10.37], [5.34, 5.55, 10.98], [5.33, 9.2, 10.98], [8.5, 7.39, 10.98], [4.23, 7.37, 14.27], [1.07, 9.26, 14.27], [4.28, 11.05, 14.27], [3.2, 5.54, 14.87], [6.39, 7.38, 15.95], [3.2, 9.23, 16.0], [6.39, 11.07, 17.09], [5.36, 9.23, 17.69], [8.51, 7.35, 17.69], [5.3, 5.56, 17.69], [4.33, 10.85, 20.49], [4.23, 7.48, 21.07], [1.18, 9.27, 20.88], [3.24, 9.36, 21.82], [12.46, 0.05, 22.42], [6.32, 7.47, 22.6], [2.45, 10.62, 24.56], [2.22, 7.63, 24.53], [6.77, 1.52, 24.65], [5.25, 9.14, 24.6], [3.29, 9.14, 35.73], [1.61, 9.33, 33.56], [3.3, 9.14, 31.2], [1.6, 9.27, 28.67], [3.32, 9.12, 26.32], [-4.45, 8.56, 35.73], [6.66, 8.75, 33.56], [-4.44, 8.55, 31.2], [6.54, 8.72, 28.91], [-4.35, 8.62, 26.97], [5.64, 7.39, 35.73], [3.97, 7.59, 33.56], [5.65, 7.39, 31.2], [3.99, 7.57, 28.65], [5.82, 7.45, 26.43], [2.95, 6.23, 35.73], [1.28, 6.42, 33.56], [2.96, 6.22, 31.2], [1.28, 6.43, 28.65], [3.01, 6.11, 26.35], [0.6, 7.98, 35.73], [-1.08, 8.17, 33.56], [0.6, 7.97, 31.2], [-1.12, 8.18, 28.68], [0.44, 7.85, 26.3], [-2.09, 6.81, 35.73], [-3.77, 7.0, 33.56], [-2.09, 6.81, 31.2], [-3.69, 6.89, 28.98], [-2.27, 6.75, 26.55], [8.0, 5.64, 35.73], [6.32, 5.84, 33.56], [8.01, 5.64, 31.2], [6.32, 5.97, 28.89], [8.02, 5.6, 26.75], [5.31, 4.48, 35.73], [3.63, 4.67, 33.56], [5.31, 4.47, 31.2], [3.6, 4.73, 28.86], [5.42, 4.48, 26.78], [2.62, 3.31, 35.73], [0.94, 3.51, 33.56], [2.62, 3.31, 31.2], [1.05, 3.57, 28.91], [2.8, 3.19, 26.64], [-0.07, 2.15, 35.73], [11.03, 2.34, 33.56], [-0.07, 2.14, 31.2], [10.86, 2.29, 29.04], [-0.16, 2.09, 27.12], [0.26, 5.06, 35.73], [-1.42, 5.26, 33.56], [0.27, 5.06, 31.2], [-1.32, 5.24, 28.82], [0.23, 4.86, 26.46], [10.35, 3.9, 35.73], [8.68, 4.09, 33.56], [10.36, 3.89, 31.2], [8.58, 4.08, 28.99], [10.26, 3.82, 26.83], [7.66, 2.73, 35.73], [5.98, 2.92, 33.56], [7.67, 2.73, 31.2], [6.01, 2.95, 28.98], [7.63, 2.78, 26.63], [4.97, 1.57, 35.73], [3.29, 1.76, 33.56], [4.98, 1.56, 31.2], [3.29, 1.84, 29.0], [5.05, 1.51, 26.82], [2.28, 0.4, 35.73], [0.6, 0.59, 33.56], [2.29, 0.4, 31.2], [0.56, 0.42, 29.09], [2.16, 0.56, 26.97], [5.98, 10.31, 35.73], [4.3, 10.5, 33.56], [5.99, 10.3, 31.2], [4.26, 10.53, 28.7], [6.14, 10.32, 26.62], [10.02, 0.98, 35.73], [8.34, 1.18, 33.56], [10.02, 0.98, 31.2], [8.31, 1.11, 28.72], [10.07, 1.03, 26.28], [0.93, 10.89, 35.73], [5.65, 0.01, 33.56], [0.94, 10.88, 31.2], [-0.67, 10.99, 28.87], [0.84, 10.81, 26.43], [-1.76, 9.72, 35.73], [-3.43, 9.92, 33.56], [-1.75, 9.72, 31.2], [-3.3, 9.99, 29.01], [-2.01, 9.84, 26.51]], "largest_force_eV_per_A": 0.072}, "notes_on_the_results": {"warnings": ["The joined cell has rearranged, moving an atom of Se in MgPSe₃ by 2.4 Å, and another search could end elsewhere.", "The crystals have begun to react or mix, and the values include that. These atoms have lost at least half of their shortest bonds to their own crystal, and are bonded to the other: 1 P of MgPSe₃ (from P to Ti), 6 Se of MgPSe₃ (from P to Ti) and 1 P of MgPSe₃ (from Se to Ti)."]}, "run_times": ["structure search with the learned potential PET-MAD and D3 (215 atoms): 542 s on 16 vCPUs (AMD EPYC).", "r²SCAN+rVV10 potentials and edges of a bulk crystal in our DFT code (10 atoms): 7 s on 16 vCPUs (AMD EPYC).", "HSE06 band edges of a bulk crystal in our DFT code (10 atoms): 19 s on 16 vCPUs (Intel Xeon).", "r²SCAN+rVV10 relaxation of a slab in our DFT code, 3 runs (95 to 215 atoms): 133 to 1,382 s each on 16 vCPUs (AMD EPYC).", "r²SCAN+rVV10 single point of a slab in our DFT code (215 atoms): 721 s on 60 vCPUs (AMD EPYC).", "r²SCAN+rVV10 single point of a slab in our DFT code, 2 runs (95 to 120 atoms): 244 to 340 s each on 16 vCPUs (AMD EPYC)."]}